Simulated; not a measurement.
{"material": "C2/c BiO₂(100) on P-3m1 Ba₅Nb₄O₁₅(0001)", "family": "junctions of semiconductors and insulators", "design": {"substrate": "Ba5Nb4O15", "film": "BiO2", "fit": 1}, "method": "One abrupt interface between two stoichiometric slabs in vacuum, at 0 K, with the film strained to the substrate. Indices are on the axes of each space group's standard setting. Each crystal was relaxed beforehand in r²SCAN+rVV10 in VASP. The learned potential PET-MAD ranked its faces and endings, and with D3 chose the arrangement, and but for magnetic metals and some other magnets set the film's thinning and inner displacements and each slab's far face, which DFT holds as they are. r²SCAN+rVV10 in our DFT code (PAW, 480 eV, dipole correction) relaxed up to 6 Å on each side of the interface, and the same atoms of each slab alone, for up to three pairs of endings. The values are those of the pair with the highest work of separation less the cost of its two cuts, which is the potential's less what the bare slabs gain in DFT. Band edges are those of the unstrained bulk crystals in HSE06, plus any spin–orbit shift from r²SCAN in VASP, lined up by the atoms' potentials in each slab's middle, and followed to the interface along any field there.", "check_against_measurements": {"summary": "The valence offsets were compared with published measurements on 103 pairs, whatever face was measured, and the conduction offsets on 40, many of them derived from measured gaps. They were 0.91 and 0.93 eV off (root mean square). Half of the valence offsets were within 0.38 eV, but 19 missed by over 1 eV, and the worst by 3.9 eV. Sorted afterwards, those with a face that is said to be made neutral by a partly filled plane, or with a warning of a field, did no better than predicting no change, and those with a gap of over 6 eV were about 1.2 eV off. The work and the dipole are unchecked. About a fifth of the library was added after this comparison: most of its magnets, ordered alloys and semimetals, every crystal of over 24 atoms, and those with Pr, Nd or a noble gas.", "properties": {"valence offset": {"bar": "missed, with a mean error in a change of 0.92 eV, against a bar of 0.35 and 1.76 for predicting no change", "least_change_taken_as_resolved": "0.95 eV"}, "conduction offset": {"bar": "missed, with a mean error in a change of 0.70 eV, against a bar of 0.35 and 1.42 for predicting no change", "least_change_taken_as_resolved": "0.95 eV"}}}, "known_limit": "Our DFT code often warns that a k-mesh, which is shifted off Γ, lacks the crystal's symmetry. For 107 bulk crystals with that warning, the HSE06 gaps were within 0.1 eV of VASP's. Its effect on the slabs is untested.", "warnings": ["Nothing tests how far the two crystals would react in time, or whether this interface could be grown. Other faces, endings or oxygen contents can give very different values."], "caution": "Some of these results are doubtful; see the notes after them.", "substrate": {"formula": "Ba5Nb4O15", "space_group": "P-3m1", "lattice_lengths_A": [5.789, 5.789, 11.753], "face": "(0001)", "cells_in_the_ending": 1, "outer_planes_before_relaxing": "Ba, O₃ at 0.5 Å, Nb at 1.3 Å, BaO₃ at 2.7 Å", "on_the_relaxed_bare_face": "each element's outermost atom lies at a depth of 0.0 Å for Ba, 0.3 Å for O and 1.1 Å for Nb", "hse06_gap_eV": 4.1, "r2scan_rvv10_gap_without_spin_orbit_coupling_eV": 3.18, "spin_orbit_coupling_included": true, "bare_ionisation_energy_eV": 5.95, "bare_electron_affinity_eV": 1.84}, "film": {"formula": "BiO2", "space_group": "C2/c", "lattice_lengths_A": [12.357, 5.165, 5.562], "face": "(100)", "cells_in_the_ending": 1, "outer_planes_before_relaxing": "Bi, O₂ at 1.1 Å, O₂ at 2.1 Å, Bi₂ at 2.9 Å (the cut goes through a plane of Bi₂, and leaves it partly filled, with Bi)", "on_the_relaxed_bare_face": "each element's outermost atom lies at a depth of 0.0 Å for Bi and 0.4 Å for O", "note": "The lattice lengths are the unstrained crystal's, and the bare levels the strained film's.", "hse06_gap_eV": 2.31, "r2scan_rvv10_gap_without_spin_orbit_coupling_eV": 1.63, "spin_orbit_coupling_included": true, "bare_ionisation_energy_eV": 6.31, "bare_electron_affinity_eV": 4.0}, "fit": "2 cells of BiO₂(100) on 2 of Ba₅Nb₄O₁₅(0001), with [001] along [11-20], in 58.0 Å² and 192 atoms; the film is strained by +4.1% and −2.9% in the plane and +0.3% along its normal", "values": {"valence_offset_eV": -0.22, "conduction_offset_eV": -2.01, "work_of_separation_J_per_m2": 1.11, "shortest_distance_across_A": 2.13, "interface_dipole_eV": 0.14, "alignment": "staggered (type II), with the lower conduction edge in BiO₂ and the higher valence edge in Ba₅Nb₄O₁₅"}, "standard_errors": {}, "definitions": {"valence_offset_eV": "The film's valence edge less the substrate's.", "conduction_offset_eV": "The film's conduction edge less the substrate's.", "work_of_separation_J_per_m2": "The energy to part the interface into two relaxed slabs, with the film still strained.", "shortest_distance_across_A": "The shortest distance between an atom of the substrate and one of the film.", "interface_dipole_eV": "How far joining raises the film's levels against the substrate's, from where a common vacuum level puts them."}, "search": ["the learned potential PET-MAD, with D3's dispersion, relaxed 32 placings, and has a work of separation of 1.29 J/m² for this one", "Ba₅Nb₄O₁₅ ends, before relaxing and in one cell of its face, in Ba, O₃ at 0.5 Å, Nb at 1.3 Å, BaO₃ at 2.7 Å", "BiO₂ ends, before relaxing and in one cell of its face, in Bi, O₂ at 1.1 Å, O₂ at 2.1 Å, Bi₂ at 2.9 Å (the cut goes through a plane of Bi₂, and leaves it partly filled, with Bi)"], "other_endings": [], "bonding": "shortest distance across 2.13 Å (Bi–O, the film's atom first); contacts within 1.17 times their covalent radii and 0.7 Å of both atoms' shortest: Bi–O 3.4 per nm² at 2.13–2.20 Å, O–Ba 17.2 per nm² at 2.56–3.06 Å", "structure": {"cell_A": [[5.789, 0.0, 0.0], [0.0, 10.027, 0.0], [0.0, 0.0, 60.48]], "symbols": "Ba O O O Nb Ba O O O Nb Ba O O O Nb O O O Ba Nb O O O Ba Ba O O O Nb Ba O O O Nb Ba O O O Nb O O O Ba Nb O O O Ba Ba O O O Nb Ba O O O Nb Ba O O O Nb O O O Ba Nb O O O Ba Ba O O O Nb Ba O O O Nb Ba O O O Nb O O O Ba Nb O O O Ba Bi O O O O Bi Bi O O O O Bi Bi O O O O Bi Bi O O O O Bi Bi O O O O Bi Bi O O O O Bi Bi O O O O Bi Bi O O O O Bi Bi O O O O Bi Bi O O O O Bi Bi O O O O Bi Bi O O O O Bi Bi O O O O Bi Bi O O O O Bi Bi O O O O Bi Bi O O O O Bi", "substrate_atoms": 96, "positions_from_the_learned_potential_A": [[0.0, 3.35, 7.26], [2.9, 3.38, 7.52], [1.41, 0.83, 7.52], [4.37, 0.81, 7.52], [5.79, 0.0, 8.34], [2.89, 1.67, 9.58], [5.79, 1.72, 9.83], [1.41, 4.15, 9.83], [4.38, 4.16, 9.83], [0.0, 3.34, 10.88], [0.0, 0.0, 12.11], [4.34, 2.51, 12.11], [1.45, 2.51, 12.11], [-0.0, 5.01, 12.11], [2.89, 1.67, 13.35], [2.89, 3.32, 14.37], [1.47, 0.85, 14.37], [4.32, 0.85, 14.37], [-0.0, 3.34, 14.57], [0.0, 0.0, 15.84], [-0.0, 1.65, 16.67], [1.47, 4.19, 16.67], [4.32, 4.19, 16.67], [2.89, 1.67, 17.15], [-0.0, 3.34, 18.82], [2.89, 3.37, 19.3], [1.43, 0.82, 19.3], [4.36, 0.82, 19.3], [0.0, 0.0, 20.13], [2.89, 1.67, 21.41], [-0.0, 1.7, 21.6], [1.43, 4.17, 21.6], [4.36, 4.17, 21.6], [-0.0, 3.34, 22.62], [0.0, 0.0, 23.86], [4.34, 2.51, 23.86], [1.45, 2.51, 23.86], [-0.0, 5.01, 23.86], [2.87, 1.66, 25.15], [2.82, 3.34, 26.16], [1.44, 0.8, 26.05], [4.33, 0.86, 26.11], [5.69, 3.32, 26.45], [0.04, 10.01, 27.57], [0.25, 1.6, 28.42], [1.23, 4.55, 28.49], [3.99, 3.97, 28.62], [2.06, 2.53, 30.1], [2.9, 8.36, 7.26], [0.0, 8.39, 7.52], [4.31, 5.84, 7.52], [1.47, 5.82, 7.52], [2.89, 5.01, 8.34], [5.79, 6.69, 9.58], [2.89, 6.73, 9.83], [4.3, 9.17, 9.83], [1.49, 9.17, 9.83], [2.89, 8.36, 10.88], [2.89, 5.01, 12.11], [1.45, 7.52, 12.11], [4.34, 7.52, 12.11], [2.89, -0.0, 12.11], [-0.0, 6.68, 13.35], [-0.0, 8.33, 14.37], [4.36, 5.86, 14.37], [1.43, 5.86, 14.37], [2.89, 8.36, 14.57], [2.89, 5.01, 15.84], [2.89, 6.66, 16.67], [4.36, 9.2, 16.67], [1.43, 9.2, 16.67], [-0.0, 6.68, 17.15], [2.89, 8.36, 18.82], [5.79, 8.38, 19.3], [4.32, 5.84, 19.3], [1.47, 5.84, 19.3], [2.89, 5.01, 20.13], [-0.0, 6.68, 21.41], [2.89, 6.71, 21.6], [4.32, 9.18, 21.6], [1.47, 9.18, 21.6], [2.89, 8.36, 22.62], [2.89, 5.01, 23.86], [1.45, 7.52, 23.86], [4.34, 7.52, 23.86], [2.89, -0.0, 23.86], [5.76, 6.68, 25.15], [5.72, 8.35, 26.09], [4.39, 5.77, 26.07], [1.5, 5.88, 26.08], [2.93, 8.37, 26.4], [2.73, 5.02, 27.55], [3.23, 6.57, 28.35], [4.4, 9.42, 28.64], [1.39, 9.09, 28.34], [2.06, 7.6, 30.34], [0.09, 7.65, 53.22], [1.98, 8.59, 52.79], [5.06, 4.51, 52.71], [4.33, 7.02, 51.61], [1.13, 6.41, 51.66], [2.49, 7.93, 50.92], [5.32, 5.29, 50.83], [0.81, 8.87, 49.96], [3.6, 4.44, 50.01], [2.86, 7.04, 49.08], [5.73, 6.16, 48.99], [1.86, 5.45, 47.94], [4.78, 7.8, 47.92], [3.83, 6.18, 46.85], [0.93, 7.07, 46.85], [0.26, 4.44, 45.84], [3.15, 8.81, 45.83], [4.34, 5.37, 44.99], [1.44, 7.88, 44.99], [2.62, 6.3, 44.15], [5.51, 6.96, 44.15], [4.84, 4.57, 43.13], [1.95, 8.68, 43.13], [3.9, 7.96, 42.07], [1.03, 5.29, 42.04], [0.09, 8.68, 40.97], [2.97, 4.56, 40.98], [2.3, 6.94, 39.96], [5.19, 6.3, 39.96], [0.59, 7.88, 39.12], [3.48, 5.37, 39.12], [4.66, 8.81, 38.27], [1.76, 4.45, 38.28], [1.09, 7.08, 37.26], [3.99, 6.17, 37.25], [0.15, 5.45, 36.19], [3.08, 7.8, 36.17], [2.09, 6.17, 35.07], [5.0, 7.1, 35.11], [4.27, 4.48, 33.98], [1.37, 8.78, 33.94], [2.53, 5.38, 33.18], [5.4, 7.86, 33.22], [0.73, 6.24, 32.39], [3.65, 7.01, 32.46], [2.92, 4.78, 31.17], [5.58, 8.6, 31.26], [4.83, 5.18, 30.24], [0.09, 2.64, 53.22], [1.98, 3.58, 52.79], [5.06, 9.52, 52.71], [4.33, 2.01, 51.61], [1.13, 1.4, 51.66], [2.49, 2.91, 50.92], [5.32, 0.28, 50.83], [0.81, 3.86, 49.96], [3.6, 9.45, 50.01], [2.86, 2.03, 49.08], [5.73, 1.15, 48.99], [1.86, 0.44, 47.94], [4.78, 2.78, 47.92], [3.83, 1.16, 46.85], [0.93, 2.06, 46.85], [0.26, 9.45, 45.84], [3.15, 3.79, 45.83], [4.34, 0.36, 44.99], [1.44, 2.86, 44.99], [2.62, 1.29, 44.15], [5.51, 1.94, 44.15], [4.84, 9.58, 43.13], [1.95, 3.66, 43.13], [3.9, 2.94, 42.07], [1.03, 0.27, 42.04], [0.09, 3.67, 40.97], [2.97, 9.58, 40.98], [2.3, 1.93, 39.96], [5.19, 1.29, 39.96], [0.59, 2.86, 39.12], [3.48, 0.36, 39.12], [4.66, 3.8, 38.27], [1.76, 9.46, 38.28], [1.09, 2.06, 37.26], [3.99, 1.16, 37.25], [0.15, 0.44, 36.19], [3.08, 2.78, 36.17], [2.09, 1.16, 35.08], [5.0, 2.08, 35.08], [4.26, 9.48, 33.96], [1.41, 3.75, 33.91], [2.5, 0.36, 33.22], [5.42, 2.9, 33.21], [0.74, 1.27, 32.4], [3.7, 1.95, 32.43], [2.82, 9.87, 31.2], [5.65, 3.51, 31.18], [4.82, 0.41, 30.64]], "relaxed_positions_A": [[0.0, 3.35, 7.26], [2.9, 3.38, 7.52], [1.41, 0.83, 7.52], [4.37, 0.81, 7.52], [5.79, 0.0, 8.34], [2.89, 1.67, 9.58], [5.79, 1.72, 9.83], [1.41, 4.15, 9.83], [4.38, 4.16, 9.83], [0.0, 3.34, 10.88], [0.0, 0.0, 12.11], [4.34, 2.51, 12.11], [1.45, 2.51, 12.11], [0.0, 5.01, 12.11], [2.89, 1.67, 13.35], [2.89, 3.32, 14.37], [1.47, 0.85, 14.37], [4.32, 0.85, 14.37], [0.0, 3.34, 14.57], [0.0, 0.0, 15.84], [0.0, 1.65, 16.67], [1.47, 4.19, 16.67], [4.32, 4.19, 16.67], [2.89, 1.67, 17.15], [0.0, 3.34, 18.82], [2.89, 3.37, 19.3], [1.43, 0.82, 19.3], [4.36, 0.82, 19.3], [0.0, 0.0, 20.13], [2.89, 1.67, 21.41], [0.0, 1.7, 21.6], [1.43, 4.17, 21.6], [4.36, 4.17, 21.6], [0.0, 3.34, 22.62], [0.0, 0.0, 23.86], [4.34, 2.51, 23.86], [1.45, 2.51, 23.86], [0.0, 5.01, 23.86], [2.88, 1.66, 25.11], [2.82, 3.34, 26.16], [1.44, 0.8, 26.05], [4.32, 0.85, 26.11], [5.68, 3.32, 26.4], [0.06, 10.01, 27.53], [0.25, 1.59, 28.42], [1.23, 4.56, 28.5], [3.99, 3.94, 28.6], [2.07, 2.52, 30.04], [2.9, 8.36, 7.26], [0.0, 8.39, 7.52], [4.31, 5.84, 7.52], [1.47, 5.82, 7.52], [2.89, 5.01, 8.34], [5.79, 6.69, 9.58], [2.89, 6.73, 9.83], [4.3, 9.17, 9.83], [1.49, 9.17, 9.83], [2.89, 8.36, 10.88], [2.89, 5.01, 12.11], [1.45, 7.52, 12.11], [4.34, 7.52, 12.11], [2.89, 0.0, 12.11], [0.0, 6.68, 13.35], [0.0, 8.33, 14.37], [4.36, 5.86, 14.37], [1.43, 5.86, 14.37], [2.89, 8.36, 14.57], [2.89, 5.01, 15.84], [2.89, 6.66, 16.67], [4.36, 9.2, 16.67], [1.43, 9.2, 16.67], [0.0, 6.68, 17.15], [2.89, 8.36, 18.82], [5.79, 8.38, 19.3], [4.32, 5.84, 19.3], [1.47, 5.84, 19.3], [2.89, 5.01, 20.13], [0.0, 6.68, 21.41], [2.89, 6.71, 21.6], [4.32, 9.18, 21.6], [1.47, 9.18, 21.6], [2.89, 8.36, 22.62], [2.89, 5.01, 23.86], [1.45, 7.52, 23.86], [4.34, 7.52, 23.86], [2.89, 0.0, 23.86], [5.75, 6.68, 25.1], [5.73, 8.35, 26.09], [4.4, 5.77, 26.07], [1.51, 5.88, 26.09], [2.94, 8.37, 26.36], [2.7, 5.02, 27.5], [3.27, 6.54, 28.34], [4.4, 9.42, 28.64], [1.4, 9.09, 28.32], [2.06, 7.58, 30.28], [0.14, 7.67, 53.14], [2.03, 8.61, 52.72], [5.12, 4.52, 52.64], [4.38, 7.04, 51.53], [1.18, 6.43, 51.59], [2.54, 7.94, 50.85], [5.37, 5.31, 50.75], [0.86, 8.89, 49.89], [3.65, 4.46, 49.93], [2.91, 7.06, 49.01], [5.78, 6.18, 48.91], [1.91, 5.47, 47.87], [4.83, 7.81, 47.84], [3.88, 6.19, 46.78], [0.98, 7.09, 46.78], [0.31, 4.45, 45.76], [3.2, 8.82, 45.76], [4.39, 5.39, 44.92], [1.49, 7.89, 44.92], [2.67, 6.32, 44.07], [5.56, 6.97, 44.08], [4.89, 4.59, 43.06], [2.0, 8.69, 43.06], [3.95, 7.98, 41.99], [1.09, 5.31, 41.97], [0.14, 8.7, 40.9], [3.03, 4.58, 40.9], [2.35, 6.96, 39.89], [5.25, 6.32, 39.88], [0.64, 7.9, 39.04], [3.53, 5.39, 39.04], [4.71, 8.83, 38.2], [1.82, 4.47, 38.2], [1.14, 7.09, 37.18], [4.04, 6.19, 37.18], [0.2, 5.47, 36.12], [3.13, 7.81, 36.09], [2.14, 6.19, 35.02], [5.05, 7.11, 35.06], [4.26, 4.46, 33.98], [1.33, 8.85, 33.96], [2.56, 5.39, 33.13], [5.42, 7.88, 33.17], [0.77, 6.28, 32.38], [3.65, 7.05, 32.47], [2.95, 4.79, 31.15], [5.62, 8.63, 31.24], [4.85, 5.16, 30.12], [0.14, 2.66, 53.14], [2.03, 3.6, 52.72], [5.12, 9.54, 52.64], [4.38, 2.02, 51.53], [1.18, 1.42, 51.59], [2.54, 2.93, 50.85], [5.37, 0.29, 50.75], [0.86, 3.88, 49.89], [3.65, 9.47, 49.93], [2.91, 2.05, 49.01], [5.78, 1.17, 48.91], [1.91, 0.46, 47.87], [4.83, 2.8, 47.84], [3.88, 1.18, 46.78], [0.98, 2.07, 46.78], [0.31, 9.47, 45.76], [3.2, 3.81, 45.76], [4.39, 0.38, 44.92], [1.49, 2.88, 44.92], [2.67, 1.31, 44.07], [5.56, 1.96, 44.08], [4.89, 9.6, 43.06], [2.0, 3.68, 43.06], [3.95, 2.96, 41.99], [1.09, 0.29, 41.97], [0.14, 3.69, 40.9], [3.03, 9.6, 40.9], [2.35, 1.95, 39.89], [5.25, 1.3, 39.88], [0.64, 2.88, 39.04], [3.53, 0.37, 39.04], [4.71, 3.81, 38.2], [1.82, 9.48, 38.2], [1.14, 2.08, 37.18], [4.04, 1.17, 37.18], [0.2, 0.46, 36.12], [3.13, 2.8, 36.09], [2.13, 1.18, 35.04], [5.05, 2.1, 35.03], [4.24, 9.46, 33.98], [1.39, 3.81, 33.91], [2.53, 0.38, 33.18], [5.44, 2.92, 33.14], [0.78, 1.3, 32.38], [3.71, 1.97, 32.42], [2.83, 9.85, 31.18], [5.68, 3.53, 31.15], [4.83, 0.4, 30.55]], "largest_force_eV_per_A": 0.057}, "notes_on_the_results": {"warnings": ["BiO₂'s bare levels, and so the dipole, are those of its partly filled plane, and may be far from a real surface's. So may the line-up, where the crystals hardly bond.", "The joined cell has rearranged, moving an atom of Ba in Ba₅Nb₄O₁₅ by 2.6 Å, and another search could end elsewhere.", "The crystals have begun to react or mix, and the values include that. These atoms have lost at least half of their shortest bonds to their own crystal, and are bonded to the other: 2 Ba of Ba₅Nb₄O₁₅ (from O to O)."]}, "run_times": ["structure search with the learned potential PET-MAD and D3 (192 atoms): 817 s on 16 vCPUs (AMD EPYC).", "r²SCAN+rVV10 potentials and edges of a bulk crystal in our DFT code, 2 runs (12 to 24 atoms): 6 to 20 s each on 16 vCPUs (AMD EPYC).", "HSE06 band edges of a bulk crystal in our DFT code (24 atoms): 9 s on 60 vCPUs (AMD EPYC).", "HSE06 band edges of a bulk crystal in our DFT code (12 atoms): 13 s on 16 vCPUs (AMD EPYC).", "r²SCAN+rVV10 relaxation of a slab in our DFT code, 3 runs (96 to 192 atoms): 170 to 895 s each on 16 vCPUs (AMD EPYC, Intel Xeon).", "r²SCAN+rVV10 single point of a slab in our DFT code, 3 runs (96 to 192 atoms): 52 to 440 s each on 16 vCPUs (Intel Xeon)."]}